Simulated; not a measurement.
{"material": "R-3m MgCN₂(01-12) on P-3m1 Sm₂O₂Se(01-11)", "family": "junctions of semiconductors and insulators", "design": {"substrate": "Sm2O2Se", "film": "MgCN2", "fit": 1}, "method": "One abrupt interface between two stoichiometric slabs in vacuum, at 0 K, with the film strained to the substrate. Indices are on the axes of each space group's standard setting. Each crystal was relaxed beforehand in r²SCAN+rVV10 in VASP. The learned potential PET-MAD ranked its faces and endings, and with D3 chose the arrangement, and but for magnetic metals and some other magnets set the film's thinning and inner displacements and each slab's far face, which DFT holds as they are. r²SCAN+rVV10 in our DFT code (PAW, 480 eV, dipole correction) relaxed up to 6 Å on each side of the interface, and the same atoms of each slab alone, for up to three pairs of endings. The values are those of the pair with the highest work of separation less the cost of its two cuts, which is the potential's less what the bare slabs gain in DFT. Band edges are those of the unstrained bulk crystals in HSE06, plus any spin–orbit shift from r²SCAN in VASP, lined up by the atoms' potentials in each slab's middle, and followed to the interface along any field there.", "check_against_measurements": {"summary": "The valence offsets were compared with published measurements on 103 pairs, whatever face was measured, and the conduction offsets on 40, many of them derived from measured gaps. They were 0.91 and 0.93 eV off (root mean square). Half of the valence offsets were within 0.38 eV, but 19 missed by over 1 eV, and the worst by 3.9 eV. Sorted afterwards, those with a face that is said to be made neutral by a partly filled plane, or with a warning of a field, did no better than predicting no change, and those with a gap of over 6 eV were about 1.2 eV off. The work and the dipole are unchecked. About a fifth of the library was added after this comparison: most of its magnets, ordered alloys and semimetals, every crystal of over 24 atoms, and those with Pr, Nd or a noble gas.", "properties": {"valence offset": {"bar": "missed, with a mean error in a change of 0.92 eV, against a bar of 0.35 and 1.76 for predicting no change", "least_change_taken_as_resolved": "0.95 eV"}, "conduction offset": {"bar": "missed, with a mean error in a change of 0.70 eV, against a bar of 0.35 and 1.42 for predicting no change", "least_change_taken_as_resolved": "0.95 eV"}}}, "known_limit": "Where our DFT code holds a lanthanide's 4f shell in the core, it uses pslibrary's PAW files with an added f projector. That projector was set by agreement with VASP, so a repeat in VASP isn't wholly independent. Our DFT code often warns that a k-mesh, which is shifted off Γ, lacks the crystal's symmetry. For 107 bulk crystals with that warning, the HSE06 gaps were within 0.1 eV of VASP's. Its effect on the slabs is untested.", "warnings": ["The 4f electrons of Sm are held in the core, as for a trivalent atom, by pslibrary's PAW files with an added f projector that was set by agreement with VASP.", "Nothing tests how far the two crystals would react in time, or whether this interface could be grown. Other faces, endings or oxygen contents can give very different values."], "substrate": {"formula": "Sm2O2Se", "space_group": "P-3m1", "lattice_lengths_A": [3.927, 3.927, 6.93], "face": "(01-11)", "cells_in_the_ending": 1, "outer_planes_before_relaxing": "O, Sm₂Se at 0.9 Å, O at 1.8 Å", "on_the_relaxed_bare_face": "each element's outermost atom lies at a depth of 0.0 Å for O, 0.5 Å for Se and 0.6 Å for Sm", "hse06_gap_eV": 2.97, "r2scan_rvv10_gap_without_spin_orbit_coupling_eV": 2.46, "spin_orbit_coupling_included": true, "bare_ionisation_energy_eV": 5.16, "bare_electron_affinity_eV": 2.19}, "film": {"formula": "MgCN2", "space_group": "R-3m", "lattice_lengths_A": [3.243, 3.243, 14.116], "face": "(01-12)", "cells_in_the_ending": 1, "outer_planes_before_relaxing": "N, MgC at 0.5 Å, N at 0.9 Å, N at 2.6 Å", "on_the_relaxed_bare_face": "each element's outermost atom lies at a depth of 0.0 Å for N, 0.5 Å for C and 0.6 Å for Mg", "note": "The lattice lengths are the unstrained crystal's, and the bare levels the strained film's.", "hse06_gap_eV": 5.03, "r2scan_rvv10_gap_without_spin_orbit_coupling_eV": 4.21, "spin_orbit_coupling_included": false, "bare_ionisation_energy_eV": 6.43, "bare_electron_affinity_eV": 1.4}, "fit": "4 cells of MgCN₂(01-12) on 2 of Sm₂O₂Se(01-11), with [4-3-11] along [2-1-10], in 60.6 Å² and 172 atoms; the film is strained by −3.2% and −4.7% in the plane and +5.2% along its normal", "values": {"valence_offset_eV": -1.62, "conduction_offset_eV": 0.44, "work_of_separation_J_per_m2": 0.6, "shortest_distance_across_A": 2.02, "interface_dipole_eV": -0.35, "alignment": "straddling (type I), with the lower conduction edge in Sm₂O₂Se and the higher valence edge in Sm₂O₂Se"}, "standard_errors": {}, "definitions": {"valence_offset_eV": "The film's valence edge less the substrate's.", "conduction_offset_eV": "The film's conduction edge less the substrate's.", "work_of_separation_J_per_m2": "The energy to part the interface into two relaxed slabs, with the film still strained.", "shortest_distance_across_A": "The shortest distance between an atom of the substrate and one of the film.", "interface_dipole_eV": "How far joining raises the film's levels against the substrate's, from where a common vacuum level puts them."}, "search": ["the learned potential PET-MAD, with D3's dispersion, relaxed 32 placings, and has a work of separation of 0.66 J/m² for this one", "Sm₂O₂Se ends, before relaxing and in one cell of its face, in O, Sm₂Se at 0.9 Å, O at 1.8 Å", "MgCN₂ ends, before relaxing and in one cell of its face, in N, MgC at 0.5 Å, N at 0.9 Å, N at 2.6 Å", "the potential has no spin, and was given Y in place of Sm"], "other_endings": [], "bonding": "shortest distance across 2.02 Å (Mg–O, the film's atom first); contacts within 1.17 times their covalent radii and 0.7 Å of both atoms' shortest: Mg–O 1.6 per nm² at 2.02 Å, N–Sm 4.9 per nm² at 2.67–3.14 Å, Mg–Sm 1.6 per nm² at 3.69 Å", "structure": {"cell_A": [[-7.854, 0.0, 0.0], [1.963, -7.72, 0.0], [0.0, 0.0, 50.4]], "symbols": "O Sm Se Sm O O Sm Se Sm O O Sm Se Sm O O Sm Se Sm O O Sm Se Sm O O Sm Se Sm O O Sm Se Sm O O Sm Se Sm O O Sm Se Sm O O Sm Se Sm O O Sm Se Sm O O Sm Se Sm O N Mg C N N Mg C N N Mg C N N Mg C N N Mg C N N Mg C N N Mg C N N Mg C N N Mg C N N Mg C N N Mg C N N Mg C N N Mg C N N Mg C N N Mg C N N Mg C N N Mg C N N Mg C N N Mg C N N Mg C N N Mg C N N Mg C N N Mg C N N Mg C N N Mg C N N Mg C N N Mg C N N Mg C N", "substrate_atoms": 60, "positions_from_the_learned_potential_A": [[-5.89, -4.63, 7.4], [-0.0, -5.59, 7.92], [0.0, -0.32, 7.82], [-5.89, -2.61, 8.28], [-0.0, -3.55, 8.97], [0.0, -6.15, 10.09], [-5.89, -7.16, 10.76], [-5.89, -1.75, 10.98], [0.0, -4.1, 11.12], [-5.89, -5.08, 11.79], [-5.89, -7.62, 12.99], [-5.89, -0.93, 13.74], [-0.0, -3.23, 13.88], [-5.89, -5.52, 14.01], [0.0, -6.55, 14.77], [-5.89, -1.39, 16.04], [0.0, -2.42, 16.8], [-5.89, -4.72, 16.93], [-0.0, -7.02, 17.07], [0.0, -0.33, 17.82], [0.0, -2.88, 19.01], [-5.87, -3.85, 19.7], [0.02, -6.16, 19.85], [-0.01, -0.82, 20.05], [-5.86, -1.78, 20.67], [-5.77, -4.38, 21.86], [0.03, -5.24, 22.56], [-1.94, -7.61, 22.82], [-5.85, -2.29, 22.84], [0.02, -3.11, 22.9], [-1.96, -4.63, 7.4], [-3.93, -5.59, 7.92], [-3.93, -0.32, 7.82], [-1.96, -2.61, 8.28], [-3.93, -3.55, 8.97], [-3.93, -6.15, 10.09], [-1.96, -7.16, 10.76], [-1.96, -1.75, 10.98], [-3.93, -4.1, 11.12], [-1.96, -5.08, 11.79], [-1.96, -7.62, 12.99], [-1.96, -0.93, 13.74], [-3.93, -3.23, 13.88], [-1.96, -5.52, 14.01], [-3.93, -6.55, 14.77], [-1.96, -1.39, 16.04], [-3.93, -2.42, 16.8], [-1.96, -4.72, 16.93], [-3.93, -7.02, 17.07], [-3.93, -0.33, 17.82], [-3.92, -2.88, 18.99], [-1.98, -3.85, 19.73], [-3.94, -6.2, 19.85], [-3.92, -0.77, 20.02], [-1.98, -1.79, 20.67], [-2.07, -4.38, 21.9], [-3.94, -5.36, 22.62], [1.93, -7.65, 22.98], [-1.97, -2.31, 22.89], [-3.94, -3.31, 23.64], [-1.26, -6.97, 43.0], [-1.71, -5.03, 42.38], [-3.87, -0.14, 42.5], [-4.53, -1.04, 41.97], [-1.99, -5.38, 40.31], [0.08, -5.27, 39.78], [-2.13, -0.45, 39.73], [-2.77, -1.31, 39.16], [-0.27, -5.76, 37.68], [-3.14, -1.74, 37.05], [-0.93, -6.57, 37.05], [-1.59, -7.37, 36.43], [-5.8, -0.15, 34.93], [-1.8, -7.71, 34.31], [-1.55, -4.81, 34.31], [0.24, -7.55, 33.69], [-3.97, -0.32, 32.18], [-1.93, -0.16, 31.56], [-4.63, -1.13, 31.56], [-0.38, -5.79, 30.94], [-2.82, -6.38, 29.39], [-0.72, -6.29, 28.84], [-2.95, -1.46, 28.87], [-3.59, -2.31, 28.31], [-1.04, -6.65, 26.68], [-3.91, -2.8, 25.61], [-1.69, -7.6, 26.25], [-4.3, -0.81, 25.84], [-0.77, -1.18, 43.0], [0.74, -6.96, 42.38], [-1.41, -2.07, 42.5], [-2.07, -2.97, 41.97], [0.47, -7.31, 40.31], [-5.31, -7.2, 39.78], [0.33, -2.38, 39.73], [-0.31, -3.24, 39.16], [-5.67, -7.69, 37.68], [-0.69, -3.67, 37.05], [-0.44, -0.78, 37.05], [-1.1, -1.58, 36.43], [-3.35, -2.08, 34.93], [-1.31, -1.92, 34.31], [0.9, -6.74, 34.31], [-7.12, -1.76, 33.69], [-1.52, -2.25, 32.18], [0.52, -2.09, 31.56], [-2.18, -3.06, 31.56], [-7.75, -0.0, 30.94], [-2.29, -0.58, 29.43], [-0.25, -0.47, 28.85], [-0.44, -3.37, 28.84], [-1.08, -4.22, 28.25], [-0.56, -0.92, 26.67], [-1.4, -4.62, 26.24], [-1.16, -1.78, 26.05], [-1.75, -2.63, 25.41], [-3.71, -5.04, 43.0], [-4.17, -3.1, 42.38], [-4.36, -5.93, 42.5], [-5.02, -6.83, 41.97], [-4.44, -3.45, 40.31], [-2.37, -3.34, 39.78], [-2.62, -6.24, 39.73], [-3.26, -7.1, 39.16], [-2.72, -3.83, 37.68], [-3.63, -7.53, 37.05], [-3.38, -4.64, 37.05], [-4.05, -5.44, 36.43], [-6.29, -5.94, 34.93], [-4.26, -5.78, 34.31], [-4.01, -2.88, 34.31], [-2.22, -5.62, 33.69], [-4.46, -6.11, 32.18], [-2.42, -5.95, 31.56], [-5.12, -6.92, 31.56], [-2.84, -3.86, 30.94], [-5.26, -4.43, 29.4], [-3.18, -4.3, 28.82], [-3.45, -7.26, 28.83], [-6.04, -0.43, 28.26], [-3.48, -4.62, 26.63], [-6.33, -0.74, 26.16], [-4.12, -5.56, 26.16], [-4.75, -6.46, 25.67], [-6.17, -3.11, 43.0], [-6.62, -1.17, 42.38], [-6.81, -4.0, 42.5], [0.38, -4.9, 41.97], [-6.89, -1.52, 40.31], [-4.82, -1.41, 39.78], [-5.07, -4.31, 39.73], [-5.71, -5.17, 39.16], [-5.18, -1.9, 37.68], [-6.09, -5.6, 37.05], [-5.84, -2.71, 37.05], [-6.5, -3.51, 36.43], [-0.89, -4.01, 34.93], [-6.71, -3.85, 34.31], [-6.46, -0.95, 34.31], [-4.67, -3.69, 33.69], [0.94, -4.18, 32.18], [-4.88, -4.02, 31.56], [0.28, -4.99, 31.56], [-5.29, -1.93, 30.94], [0.2, -2.51, 29.41], [-5.56, -2.36, 28.98], [-5.88, -5.29, 28.81], [1.35, -6.16, 28.22], [-6.16, -2.8, 25.55], [1.04, -6.6, 26.15], [-6.79, -3.82, 25.34], [0.44, -4.86, 25.12]], "relaxed_positions_A": [[-5.89, -4.63, 7.4], [-0.0, -5.59, 7.92], [0.0, -0.32, 7.82], [-5.89, -2.61, 8.28], [-0.0, -3.55, 8.97], [0.0, -6.15, 10.09], [-5.89, -7.16, 10.76], [-5.89, -1.75, 10.98], [0.0, -4.1, 11.12], [-5.89, -5.08, 11.79], [-5.89, -7.62, 12.99], [-5.89, -0.93, 13.74], [0.0, -3.23, 13.88], [-5.89, -5.52, 14.01], [0.0, -6.55, 14.77], [-5.89, -1.39, 16.04], [0.0, -2.42, 16.8], [-5.89, -4.72, 16.93], [0.0, -7.02, 17.07], [0.0, -0.33, 17.82], [-0.0, -2.89, 19.09], [-5.87, -3.92, 19.8], [0.01, -6.2, 19.97], [-0.01, -0.82, 20.15], [-5.87, -1.82, 20.85], [-5.78, -4.43, 22.05], [0.02, -5.35, 22.78], [-1.94, -7.65, 23.07], [-5.85, -2.33, 23.07], [0.02, -3.2, 23.29], [-1.96, -4.63, 7.4], [-3.93, -5.59, 7.92], [-3.93, -0.32, 7.82], [-1.96, -2.61, 8.28], [-3.93, -3.55, 8.97], [-3.93, -6.15, 10.09], [-1.96, -7.16, 10.76], [-1.96, -1.75, 10.98], [-3.93, -4.1, 11.12], [-1.96, -5.08, 11.79], [-1.96, -7.62, 12.99], [-1.96, -0.93, 13.74], [-3.93, -3.23, 13.88], [-1.96, -5.52, 14.01], [-3.93, -6.55, 14.77], [-1.96, -1.39, 16.04], [-3.93, -2.42, 16.8], [-1.96, -4.72, 16.93], [-3.93, -7.02, 17.07], [-3.93, -0.33, 17.82], [-3.93, -2.88, 19.07], [-1.99, -3.92, 19.83], [-3.94, -6.24, 19.99], [-3.92, -0.77, 20.12], [-1.99, -1.82, 20.84], [-2.08, -4.43, 22.09], [-3.95, -5.47, 22.9], [1.9, -7.72, 23.25], [-1.99, -2.34, 23.12], [-3.95, -3.41, 23.99], [-1.19, -7.08, 43.24], [-1.65, -5.14, 42.62], [-3.8, -0.24, 42.74], [-4.46, -1.15, 42.21], [-1.92, -5.48, 40.55], [0.15, -5.38, 40.02], [-2.06, -0.56, 39.97], [-2.7, -1.42, 39.39], [-0.2, -5.87, 37.92], [-3.07, -1.85, 37.29], [-0.86, -6.68, 37.29], [-1.52, -7.48, 36.67], [-5.73, -0.25, 35.17], [-1.73, -7.81, 34.55], [-1.49, -4.92, 34.55], [0.31, -7.65, 33.92], [-3.9, -0.43, 32.42], [-1.87, -0.27, 31.8], [-4.56, -1.23, 31.8], [-0.32, -5.9, 31.18], [-2.74, -6.48, 29.66], [-0.65, -6.4, 29.05], [-2.88, -1.56, 29.1], [-3.52, -2.42, 28.54], [-0.95, -6.75, 26.92], [-3.85, -2.92, 25.94], [-1.61, -7.69, 26.47], [-4.22, -0.89, 26.05], [-0.7, -1.29, 43.24], [0.81, -7.07, 42.62], [-1.35, -2.17, 42.74], [-2.0, -3.08, 42.21], [0.54, -7.41, 40.55], [-5.25, -7.31, 40.02], [0.39, -2.49, 39.97], [-0.24, -3.35, 39.39], [-5.6, -7.8, 37.92], [-0.62, -3.78, 37.29], [-0.37, -0.89, 37.29], [-1.03, -1.69, 36.67], [-3.28, -2.18, 35.17], [-1.24, -2.02, 34.55], [0.97, -6.85, 34.55], [-7.06, -1.86, 33.92], [-1.45, -2.36, 32.42], [0.59, -2.2, 31.8], [-2.11, -3.16, 31.8], [-7.68, -0.11, 31.18], [-2.22, -0.69, 29.68], [-0.18, -0.58, 29.07], [-0.37, -3.47, 29.09], [-1.0, -4.34, 28.52], [-0.47, -1.0, 26.93], [-1.3, -4.71, 26.48], [-1.09, -1.87, 26.33], [-1.7, -2.74, 25.75], [-3.65, -5.15, 43.24], [-4.1, -3.21, 42.62], [-4.29, -6.03, 42.74], [-4.95, -6.94, 42.21], [-4.37, -3.55, 40.55], [-2.3, -3.45, 40.02], [-2.55, -6.34, 39.97], [-3.19, -7.21, 39.39], [-2.66, -3.94, 37.92], [-3.56, -7.64, 37.29], [-3.32, -4.75, 37.29], [-3.98, -5.55, 36.67], [-6.22, -6.04, 35.17], [-4.19, -5.88, 34.55], [-3.94, -2.99, 34.55], [-2.15, -5.72, 33.92], [-4.39, -6.22, 32.42], [-2.36, -6.06, 31.8], [-5.05, -7.02, 31.8], [-2.77, -3.97, 31.18], [-5.19, -4.53, 29.65], [-3.1, -4.42, 29.05], [-3.36, -7.36, 29.09], [-5.96, -0.52, 28.53], [-3.37, -4.76, 26.91], [-6.25, -0.83, 26.43], [-4.02, -5.68, 26.4], [-4.65, -6.57, 25.87], [-6.1, -3.22, 43.24], [-6.55, -1.28, 42.62], [-6.75, -4.1, 42.74], [0.45, -5.01, 42.21], [-6.83, -1.62, 40.55], [-4.76, -1.52, 40.02], [-5.01, -4.42, 39.97], [-5.64, -5.28, 39.39], [-5.11, -2.01, 37.92], [-6.02, -5.71, 37.29], [-5.77, -2.82, 37.29], [-6.43, -3.62, 36.67], [-0.82, -4.11, 35.17], [-6.64, -3.95, 34.55], [-6.39, -1.06, 34.55], [-4.6, -3.79, 33.92], [1.01, -4.29, 32.42], [-4.81, -4.13, 31.8], [0.34, -5.09, 31.8], [-5.23, -2.04, 31.18], [0.27, -2.61, 29.67], [-5.51, -2.48, 29.17], [-5.81, -5.39, 29.06], [1.43, -6.26, 28.46], [-6.06, -2.93, 26.15], [1.13, -6.72, 26.33], [-6.68, -3.92, 25.79], [0.56, -4.93, 25.45]], "largest_force_eV_per_A": 0.226}, "run_times": ["structure search with the learned potential PET-MAD and D3 (172 atoms): 622 s on 16 vCPUs (AMD EPYC).", "r²SCAN+rVV10 potentials and edges of a bulk crystal in our DFT code, 2 runs (4 to 5 atoms): 4 to 9 s each on 16 vCPUs (AMD EPYC, Intel Xeon).", "HSE06 band edges of a bulk crystal in our DFT code (5 atoms): 87 s on 16 vCPUs (Intel Xeon).", "HSE06 band edges of a bulk crystal in our DFT code (4 atoms): 6 s on 16 vCPUs (AMD EPYC).", "r²SCAN+rVV10 relaxation of a slab in our DFT code, 3 runs (60 to 172 atoms): 37 to 573 s each on 16 vCPUs (AMD EPYC).", "r²SCAN+rVV10 single point of a slab in our DFT code, 3 runs (60 to 172 atoms): 53 to 363 s each on 16 vCPUs (AMD EPYC, Intel Xeon)."]}